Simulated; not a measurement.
{"formula": "Cd2At3Br", "space_group": "Pmm2", "property": "band gap", "method": {"name": "HSE06, without phonons or spin–orbit coupling, but for the values that name the coupling", "program": "dft", "known_error": "We have no test against measurement on compounds of Po or At, and in our tests on 56 of Tl, Pb or Bi, HSE06 without spin–orbit coupling missed the measured gap by 0.5 eV on average, and was usually too wide."}, "notes": ["The change that spin–orbit coupling makes to the gap is from HSE06 made self-consistent with it.", "The gap with the coupling is the one to compare with measurement.", "In our tests on 16 gaps under 4 eV, HSE06 with the coupling was 0.2 eV narrower than measured on average, and it can be 1 eV narrower in an ionic crystal.", "The remaining notes are on the crystal's structure and ground state.", "Nearly all the compounds of At from which the hull is built are copies of like elements' compounds, so a missing competing phase is likelier than usual.", "Spin–orbit coupling, left out unless a result names it, is strong in At. In our r²SCAN tests it raised four astatides' formation energies by 0.2 eV per At atom, lowered KAtF₄'s by as much, and narrowed the astatides' gaps by up to 0.9 eV."], "values": {"band_gap_eV": 2.0, "gap_type": "direct", "valence_top_at": "Γ", "conduction_bottom_at": "Γ", "least_direct_gap_eV": 2.0, "band_gap_with_spin_orbit_eV": 1.18, "least_direct_gap_with_spin_orbit_eV": 1.18}, "structure": {"cell": {"a": 4.38, "b": 4.469, "c": 12.452}, "sites": [["Cd", "1a", 0, 0, 0], ["Cd", "1d", 0.5, 0.5, 0.4743], ["At", "1b", 0, 0.5, 0.3247], ["At", "1b", 0, 0.5, 0.8543], ["At", "1c", 0.5, 0, 0.6223], ["Br", "1c", 0.5, 0, 0.12]], "relaxed_in": "r²SCAN+rVV10", "starting_structure": "a guess, made by putting other elements into another crystal's structure, with its cell estimated from like compounds, by learned potentials and a fit to DFT's volumes"}, "ground_state": {"method": "r²SCAN+rVV10", "program": "dft", "energy_above_hull_meV_per_atom": 47, "band_gap_eV": 1.53, "band_gap_with_spin_orbit_eV": 0.83, "magnetic_order": "none"}, "run_times": {"this_property": ["HSE06 single point with band energies (6 atoms, 36 k-points, bands at 5 k-points): 73 s on 16 vCPUs (Intel Xeon).", "HSE06 single point (6 atoms, 18 k-points): 11 s on 16 vCPUs (Intel Xeon).", "HSE06+SOC single point (6 atoms, 18 k-points): 4.5 min on 16 vCPUs (Intel Xeon).", "Together these used 95 vCPU-minutes."]}}